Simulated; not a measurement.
{"subject": "a clean grain boundary", "material": "TiC (rock salt)", "boundary": "Σ3 (111)[1-10] symmetric tilt boundary", "method": "Plane-wave PAW DFT in our DFT code, at 0 K, without vibrations or spin–orbit coupling. The cell is a periodic bicrystal of 20 atoms, with two equivalent boundaries about 12 Å apart. r²SCAN relaxed its atoms (to 0.01 eV/Å, from a shaken start in place of the program's test for saddles) and its third vector, with the other two held at r²SCAN's bulk lattice. The boundary's energy is the bicrystal's excess over the perfect crystal, on the same k-points in the plane. The work of separation is the energy to part one boundary into two faces in 4 times its repeat, so it has no plastic work and no larger reconstruction. The faces are as the cut leaves them, and may keep part of the boundary. They may also be rough, or rebuild within that repeat as they relax. r²SCAN relaxed the faces on a coarser mesh, and their energy is on one as fine as the bicrystal's. The values in PBEsol and RPBE are single points on r²SCAN's structures, scaled evenly to each method's own bulk volume. The bicrystal's mesh has 384 k-points, a Gaussian smearing of 0.15 eV is extrapolated to none, and the smooth cutoff's middle is 450 eV in r²SCAN, 450 eV in PBEsol and 450 eV in RPBE. The search for lower electronic states was on for these energies.", "search": "Potentials only proposed the structures. 597 trials, many with annealing, varied the grains' slide and the boundary's number of atoms, in repeats of up to 6 coincidence cells, at the crystal's own composition. Most ran on the learned potential NEP89, and the learned potential PET-MAD ranked the best. The first two searches, which were independent, ended on the same energy. No other form came close on the potential, and r²SCAN relaxed this one. The cut is the weakest that the potential found in 304 trials, in the boundary's own repeat and a larger one. It tried flat and wavy cuts, and others from annealing which side each atom goes to, on a fitted count of broken bonds.", "lab_check": "Our energies of conducting compounds' boundaries have no lab check, as we found no usable measurement.", "our_tests": "These are of samples from all our crystals. Of 62 boundaries searched again, about three times as long and from other seeds, 4 fell by 3 to 5% in energy and no other by over 1%. In 30, grains 1.7 times as thick changed the energy by 1.3% on average (at most 6.5%), and the excess volume by 0.03 Å (10% of its mean). Relaxing 13 again, with no symmetry and the program's own tolerances and test for saddles, left 12 within 0.5%, while one grain of the other transformed. On six, VASP's r²SCAN was within 3% of our DFT code's in the work of separation, and in the energy within 4%, or 0.003 J/m² for a twin of 0.02.", "doubts": ["Its work of separation is an upper bound, as a larger repeat or a further search may find a weaker cut."], "geometry": {"relation": "The upper grain is the lower one turned by 180° about the boundary's normal.", "disorientation_deg": 60, "lower_grain's_directions": {"x": "[1-10]", "y": "[11-2]"}, "r²SCAN_lattice_constants_A": [4.328, 4.328, 4.328], "in_series": ["symmetric tilt about [1-10], at 109.5° (the tilt angle, which is 0° on (001))", "symmetric tilt about [11-2], at 180° (the tilt angle, which is 0° on (1-10))", "twist on (111), at 60° (the twist angle)", "the misorientation of the (111) twin, on other planes through [1-10], at 0° (the plane's inclination to (111))"]}, "boundary_energy_J_m2": {"r²SCAN": 1.015, "PBEsol": 0.905, "RPBE": 0.884}, "work_of_separation_J_m2": {"r²SCAN": 6.74, "PBEsol": 7.24, "RPBE": 5.72}, "agreement": "The methods agree on the sign of the boundary's energy, and span 13% of r²SCAN's value. The methods agree on the sign of the work of separation, and span 23% of r²SCAN's value.", "r²SCAN_plain_faces": {"about": "r²SCAN relaxed the perfect crystal's slab, 14 Å thick or more and in its smallest repeat, at the flat cut on this plane that the potential found weakest. Where the grains' planes differ, it's the mean of their two slabs. They weren't rebuilt, and here lie well above the faces that the boundary's own cut leaves. The work to those faces is the work of that cleaving less the boundary's energy.", "work_of_cleaving_the_perfect_crystal_J_m2": 11.65, "work_of_separation_to_those_faces_J_m2": 10.64}, "r²SCAN_form": {"about": "A bond joins unlike atoms within 2.7 Å, so any between like atoms go uncounted. An atom is disturbed if its nearest shells, of twelve or more atoms, lie, as a root mean square, over a tenth of the shortest bond from their places in either grain. A hole's radius is the distance from its middle to the nearest nucleus. Counts are for one boundary.", "excess_volume_A3_per_A2": -0.02, "repeat_in_coincidence_cells": 1, "repeat's_area_A2": 8.1, "the_boundary's_plane_is": "a mirror", "disturbed_atoms_per_nm2": 37.0, "net_bonds_missing_per_nm2": 0.0, "bonds_cut_in_separation_per_nm2": 37.0, "shortest_distances_A": {"bicrystal": {"C–C": 2.54, "C–Ti": 2.15, "Ti–Ti": 3.05}, "bulk": {"C–C": 3.06, "C–Ti": 2.16, "Ti–Ti": 3.06}}, "roomiest_hole's_radius_A": {"bicrystal": 1.87, "bulk": 1.87}}, "r²SCAN_sites": {"about": "The 2 most disturbed of the boundary's unlike sites, and then the bulk's.", "columns": ["element", "height_over_the_boundary_A", "in_each_repeat", "bonds", "shortest_bond_A", "mean_bond_A", "voronoi_volume_A3", "bader_charge_e"], "rows": [["Ti", 0.0, 1, 6, 2.17, 2.17, 10.7, 1.74], ["C", 1.27, 2, 6, 2.15, 2.16, 9.9, -1.77], ["Ti", "bulk", null, 6, 2.16, 2.16, 10.1, 1.79], ["C", "bulk", null, 6, 2.16, 2.16, 10.1, -1.79]]}, "r²SCAN_structure": {"about": "The relaxed bicrystal, in Cartesian Å. One boundary lies at z = 12.47, and the other at about 0.", "cell": [[3.06, 0.0, 0.0], [1.53, 2.65, 0.0], [0.0, 0.0, 24.944]], "atoms": ["Ti 1.53 0.88 0.00", "C 3.06 1.77 1.27", "Ti 0.00 0.00 2.50", "C 1.53 0.88 3.75", "Ti 3.06 1.77 4.99", "C 0.00 0.00 6.24", "Ti 1.53 0.88 7.48", "C 3.06 1.77 8.73", "Ti 0.00 0.00 9.98", "C 1.53 0.88 11.20", "Ti 3.06 1.77 12.47", "C 1.53 0.88 13.74", "Ti 0.00 0.00 14.97", "C 3.06 1.77 16.22", "Ti 1.53 0.88 17.46", "C 0.00 0.00 18.71", "Ti 3.06 1.77 19.96", "C 1.53 0.88 21.20", "Ti 0.00 0.00 22.45", "C 3.06 1.77 23.68"]}, "notes_on_the_results": {"doubts": ["In r²SCAN, PBEsol and RPBE the cleaved cell is spin-polarised."]}, "run_times": ["search for the boundary's low forms, on the learned potential NEP89 (in LAMMPS) and the learned potential PET-MAD, 2 runs: 305 to 322 s each on 16 vCPUs (Intel Xeon).", "r²SCAN relaxation of the bulk, in our DFT code (2 atoms): 14 s on 16 vCPUs (AMD EPYC).", "r²SCAN relaxation of one form of the boundary, with single points of it and of the perfect crystal, in our DFT code (20 atoms): 66 s on 8 vCPUs (Intel Xeon).", "r²SCAN single points of the bicrystal and the perfect crystal, in our DFT code (10 atoms): 643 s on 8 vCPUs (Intel Xeon).", "search for the weakest cut, on the learned potential PET-MAD, 2 runs (20 to 80 atoms): 33 to 71 s each on 16 vCPUs (AMD EPYC).", "r²SCAN relaxation and single point of the cleaved cell, in our DFT code, 3 runs (12 to 20 atoms): 258 to 393 s each on 8 vCPUs (AMD EPYC, AMD EPYC 9755, Intel Xeon).", "search for the weakest cut, by annealing on broken bonds and then on the learned potential PET-MAD, 2 runs (20 to 80 atoms): 34 to 71 s each on 16 vCPUs (Intel Xeon).", "r²SCAN relaxation and single point of the cleaved cell, in our DFT code (80 atoms): 81 s on one H100.", "PBEsol relaxation of the bulk, in our DFT code (2 atoms): 14 s on 16 vCPUs (AMD EPYC).", "PBEsol single points of the bicrystal and the perfect crystal, in our DFT code (10 atoms): 165 s on 8 vCPUs (Intel Xeon).", "PBEsol single point of the cleaved cell, in our DFT code (80 atoms): 25 s on one H100.", "RPBE relaxation of the bulk, in our DFT code (2 atoms): 12 s on 16 vCPUs (AMD EPYC).", "RPBE single points of the bicrystal and the perfect crystal, in our DFT code (10 atoms): 370 s on 8 vCPUs (Intel Xeon).", "RPBE single point of the cleaved cell, in our DFT code (80 atoms): 23 s on one H100.", "search for the perfect crystal's weakest flat cut, on the learned potential PET-MAD (12 atoms): 19 s on 8 vCPUs (AMD EPYC)."]}